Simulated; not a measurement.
{"subject": "a clean grain boundary", "material": "WSi2 (C11b)", "boundary": "Σ13 (510)[001] symmetric tilt boundary", "method": "Plane-wave PAW DFT in our DFT code, at 0 K, without vibrations or spin–orbit coupling. The cell is a periodic bicrystal of 114 atoms, with two equivalent boundaries about 12 Å apart. r²SCAN relaxed its atoms (to 0.01 eV/Å, from a shaken start in place of the program's test for saddles) and its third vector, with the other two held at r²SCAN's bulk lattice. The boundary's energy is the bicrystal's excess over the perfect crystal, on the same k-points in the plane. The work of separation is the energy to part one boundary into two faces in the same repeat, so it has no plastic work and no larger reconstruction. The faces are as the cut leaves them, and may keep part of the boundary. r²SCAN relaxed the faces on a coarser mesh, and their energy is on the bicrystal's. The values in PBEsol and RPBE are single points on r²SCAN's structures, scaled evenly to each method's own bulk volume. The bicrystal's mesh has 54 k-points, a Gaussian smearing of 0.15 eV is extrapolated to none, and the smooth cutoff's middle is 450 eV in r²SCAN, 450 eV in PBEsol and 450 eV in RPBE. The search for lower electronic states was on for these energies.", "search": "Potentials only proposed the structures. 961 trials, many with annealing, varied the grains' slide and the boundary's number of atoms, in repeats of up to 2 coincidence cells, at the crystal's own composition. Most ran on the learned potential NEP89, and the learned potential PET-MAD ranked the best. The first two searches, which were independent, ended on the same energy. r²SCAN relaxed 4 candidates, and this is the lowest that ended soundly, or the simplest within 0.003 J/m² plus 0.7% of it. The cut is the weakest that the potential found among 113 flat and wavy ones, with the two weakest compared in r²SCAN.", "lab_check": "Our energies of conducting compounds' boundaries have no lab check, as we found no usable measurement.", "our_tests": "These are of samples from all our crystals. Of 62 boundaries searched again, about three times as long and from other seeds, 4 fell by 3 to 5% in energy and no other by over 1%. In 30, grains 1.7 times as thick changed the energy by 1.3% on average (at most 6.5%), and the excess volume by 0.03 Å (10% of its mean). Relaxing 13 again, with no symmetry and the program's own tolerances and test for saddles, left 12 within 0.5%, while one grain of the other transformed. On six, VASP's r²SCAN was within 3% of our DFT code's in the work of separation, and in the energy within 4%, or 0.003 J/m² for a twin of 0.02.", "doubts": ["Its work of separation is an upper bound, as a larger repeat or a further search may find a weaker cut."], "geometry": {"relation": "The upper grain is the lower one turned by 180° about the boundary's normal.", "disorientation_deg": 22.6, "lower_grain's_directions": {"x": "[001]", "y": "[1-50]"}, "r²SCAN_lattice_constants_A": [3.212, 3.212, 7.804], "in_series": ["symmetric tilt about [001], at 22.6° (the tilt angle, which is 0° on (100))"]}, "boundary_energy_J_m2": {"r²SCAN": 1.796, "PBEsol": 1.721, "RPBE": 1.566}, "work_of_separation_J_m2": {"r²SCAN": 3.99, "PBEsol": 4.34, "RPBE": 3.43}, "agreement": "The methods agree on the sign of the boundary's energy, and span 13% of r²SCAN's value. The methods agree on the sign of the work of separation, and span 23% of r²SCAN's value.", "r²SCAN_form": {"about": "A bond joins unlike atoms within 3.27 Å, so any between like atoms go uncounted. An atom is disturbed if its nearest shells, of twelve or more atoms, lie, as a root mean square, over a tenth of the shortest bond from their places in either grain. A hole's radius is the distance from its middle to the nearest nucleus. Counts are for one boundary.", "excess_volume_A3_per_A2": 0.19, "repeat_in_coincidence_cells": 1, "repeat's_area_A2": 63.9, "the_boundary's_plane_is": "a glide plane", "disturbed_atoms_per_nm2": 47.0, "net_bonds_missing_per_nm2": 6.3, "bonds_cut_in_separation_per_nm2": 28.2, "shortest_distances_A": {"bicrystal": {"Si–Si": 2.43, "Si–W": 2.44, "W–W": 3.02}, "bulk": {"Si–Si": 2.58, "Si–W": 2.61, "W–W": 3.21}}, "roomiest_hole's_radius_A": {"bicrystal": 1.99, "bulk": 1.74}}, "r²SCAN_sites": {"about": "The 12 most disturbed of the boundary's unlike sites, and then the bulk's.", "columns": ["element", "height_over_the_boundary_A", "in_each_repeat", "bonds", "shortest_bond_A", "mean_bond_A", "voronoi_volume_A3", "bader_charge_e"], "rows": [["Si", 0.12, 2, 5, 2.45, 2.62, 13.9, 0.01], ["W", 0.12, 2, 9, 2.44, 2.6, 13.6, 0.01], ["Si", 0.17, 2, 4, 2.53, 2.58, 13.9, -0.14], ["Si", 1.05, 2, 5, 2.55, 2.65, 13.5, -0.11], ["W", 0.99, 2, 10, 2.48, 2.64, 13.7, 0.17], ["Si", 1.04, 2, 5, 2.53, 2.59, 13.5, -0.03], ["Si", 2.45, 2, 5, 2.44, 2.59, 13.6, 0.0], ["W", 2.44, 2, 9, 2.45, 2.57, 13.3, 0.06], ["Si", 2.43, 2, 4, 2.56, 2.61, 13.5, -0.04], ["Si", 1.61, 2, 5, 2.59, 2.67, 14.7, -0.1], ["W", 1.57, 2, 10, 2.61, 2.7, 14.9, 0.22], ["Si", 1.59, 2, 5, 2.56, 2.73, 14.7, 0.0], ["W", "bulk", null, 10, 2.61, 2.61, 13.4, 0.1], ["Si", "bulk", null, 5, 2.61, 2.61, 13.4, -0.05]]}, "r²SCAN_other_forms": [{"repeat_in_coincidence_cells": 1, "boundary_energy_J_m2": 1.962, "excess_volume_A3_per_A2": 0.19}, {"repeat_in_coincidence_cells": 2, "boundary_energy_J_m2": 2.013, "excess_volume_A3_per_A2": 0.29}], "r²SCAN_structure": {"about": "The relaxed bicrystal, in Cartesian Å. One boundary lies at z = 12.16, and the other at about 0.", "cell": [[7.804, 0.0, 0.0], [-3.902, 8.188, 0.0], [0.0, 0.0, 24.315]], "atoms": ["Si 1.59 0.94 0.12", "W 6.89 0.86 0.12", "Si 4.31 0.94 0.17", "W 0.98 6.80 0.99", "Si 3.59 6.77 1.04", "Si -1.61 6.84 1.05", "W 0.95 3.55 1.57", "Si -1.65 3.49 1.59", "Si 3.62 3.56 1.61", "Si 3.54 0.50 2.43", "W 0.98 0.46 2.44", "Si 6.19 0.60 2.45", "Si -0.32 5.49 2.87", "Si 2.28 5.50 2.87", "W 4.87 5.53 2.95", "Si 2.26 2.38 3.52", "Si -0.31 2.39 3.57", "W 4.86 2.40 3.59", "W 0.98 7.39 4.18", "Si 3.58 7.38 4.20", "Si -1.63 7.37 4.21", "W 0.97 4.26 4.79", "Si 3.58 4.28 4.80", "Si -1.64 4.26 4.81", "Si 3.58 1.10 5.47", "Si 6.17 1.10 5.47", "W 0.98 1.10 5.48", "Si -0.31 6.14 6.08", "W -2.93 6.14 6.08", "Si 2.26 6.14 6.08", "W 4.87 3.00 6.68", "Si -0.31 2.99 6.69", "Si 2.27 2.99 6.69", "Si 3.59 8.02 7.35", "Si -1.63 8.00 7.35", "W 0.98 8.02 7.36", "Si 3.58 4.91 7.95", "Si -1.63 4.90 7.96", "W 0.97 4.89 7.98", "W 0.99 1.69 8.57", "Si 6.17 1.71 8.59", "Si 3.59 1.72 8.63", "W -2.92 6.76 9.21", "Si -0.32 6.79 9.28", "Si 2.27 6.80 9.29", "Si -0.34 3.49 9.71", "W 4.87 3.63 9.72", "Si 2.31 3.59 9.73", "Si 2.24 0.54 10.55", "Si 7.50 0.61 10.57", "W 4.90 0.54 10.58", "Si 3.56 5.44 11.11", "Si -1.64 5.51 11.12", "W 0.98 5.48 11.17", "Si 1.54 3.15 11.99", "W -1.03 3.24 12.03", "Si 4.27 3.15 12.04", "Si 2.31 7.25 12.28", "W -2.98 7.33 12.28", "Si -0.41 7.25 12.32", "W 2.93 1.39 13.15", "Si 0.31 1.42 13.20", "Si 5.51 1.34 13.21", "W 2.95 4.63 13.73", "Si 5.55 4.70 13.74", "Si 0.29 4.63 13.77", "Si 0.36 7.69 14.58", "W 2.92 7.73 14.60", "Si -2.29 7.58 14.60", "Si 4.22 2.70 15.03", "Si 1.63 2.69 15.03", "W -0.96 2.66 15.10", "Si 1.64 5.81 15.68", "Si 4.22 5.80 15.73", "W -0.96 5.78 15.75", "W 2.92 0.80 16.33", "Si 0.32 0.80 16.36", "Si 5.53 0.82 16.36", "W 2.93 3.93 16.95", "Si 0.32 3.91 16.96", "Si 5.54 3.92 16.97", "Si 0.32 7.08 17.62", "Si -2.27 7.09 17.62", "W 2.92 7.09 17.64", "Si 4.21 2.05 18.23", "W -0.98 2.05 18.24", "Si 1.64 2.05 18.24", "W -0.97 5.19 18.83", "Si 4.22 5.20 18.85", "Si 1.63 5.20 18.85", "Si 0.31 0.17 19.50", "Si 5.53 0.18 19.51", "W 2.92 0.17 19.52", "Si 0.32 3.28 20.11", "Si 5.53 3.29 20.11", "W 2.93 3.30 20.14", "W 2.91 6.50 20.72", "Si -2.26 6.48 20.75", "Si 0.31 6.47 20.79", "W 6.82 1.43 21.37", "Si 4.23 1.40 21.44", "Si 1.63 1.39 21.45", "Si 4.24 4.70 21.87", "W -0.97 4.56 21.87", "Si 1.59 4.60 21.89", "Si 1.67 7.65 22.70", "Si -3.60 7.58 22.73", "W -1.00 7.65 22.74", "Si 0.34 2.75 23.27", "Si 5.55 2.68 23.27", "W 2.93 2.71 23.32", "Si 2.36 5.03 24.15", "W 4.94 4.95 24.19", "Si -0.36 5.04 24.19"]}, "run_times": ["search for the boundary's low forms, on the learned potential NEP89 (in LAMMPS) and the learned potential PET-MAD, 2 runs: 1,175 to 1,415 s each on 16 vCPUs (AMD EPYC).", "r²SCAN relaxation of the bulk, in our DFT code (3 atoms): 136 s on 16 vCPUs (AMD EPYC).", "r²SCAN relaxation of one form of the boundary, with single points of it and of the perfect crystal, in our DFT code, 3 runs (114 atoms): 284 to 472 s each on 16 vCPUs (AMD EPYC, Intel Xeon).", "r²SCAN relaxation of one form of the boundary, with single points of it and of the perfect crystal, in our DFT code (228 atoms): 561 s on 32 vCPUs (Intel Xeon).", "r²SCAN single points of the bicrystal and the perfect crystal, in our DFT code, 3 runs (114 to 228 atoms): 351 to 993 s each on 32 vCPUs (AMD EPYC, Intel Xeon).", "search for the weakest cut, on the learned potential PET-MAD (114 atoms): 113 s on 16 vCPUs (AMD EPYC).", "r²SCAN relaxation and single point of the cleaved cell, in our DFT code, 2 runs (114 atoms): 969 to 992 s each on 32 vCPUs (AMD EPYC).", "PBEsol relaxation of the bulk, in our DFT code (3 atoms): 106 s on 16 vCPUs (AMD EPYC).", "PBEsol single points of the bicrystal and the perfect crystal, in our DFT code (114 atoms): 351 s on 16 vCPUs (AMD EPYC).", "PBEsol single point of the cleaved cell, in our DFT code (114 atoms): 403 s on 32 vCPUs (AMD EPYC).", "RPBE relaxation of the bulk, in our DFT code (3 atoms): 105 s on 16 vCPUs (AMD EPYC).", "RPBE single points of the bicrystal and the perfect crystal, in our DFT code (114 atoms): 370 s on 16 vCPUs (AMD EPYC).", "RPBE single point of the cleaved cell, in our DFT code (114 atoms): 372 s on 32 vCPUs (AMD EPYC)."]}